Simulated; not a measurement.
{"reaction": "TiCpCl3 + Si2H6 → Ti(SiH3)CpCl2 + SiH3Cl", "what": "Silylation in the gas: Cl on Ti changes places with SiH3 on the Si of Si2H6.", "abbreviations": {"Cp": "cyclopentadienyl, C5H5"}, "about": "One reaction of two uncharged molecules in the gas. The first is a precursor for atomic layer or chemical vapour deposition, a fragment of one or the product of its earlier exchanges, and the other a co-reactant, etchant, by-product or radical that it may meet. Such reactions run where doses overlap, and are only analogues of those on a surface. The reaction was listed by rule, so the same pair may react faster in another way, and its molecules may never have been made. Each is taken as a monomer, though some, such as BH3 and many of Al's, dimerise. Formulas show which atoms are joined, and no multiple bonds.", "method": {"program": "PySCF 2.15.1, in Gaussian basis sets with density fitting. Elements beyond Kr have scalar-relativistic core potentials, and lighter ones no relativity.", "search": "The learned potential OrbMol-v2 searched each molecule's shapes, conformers and spins. It sought the path from random guesses with the bonds half made, and by drawing the free molecules together, and followed each saddle down on both sides. Isomers of one complex are taken to interconvert freely.", "structures": "The lowest few forms of each molecule and the lowest path's saddles were relaxed in ωB97X-D3(BJ), in def2-TZVP with def2-SVP on C and H. So were that path's intermediates, and the reactants' complex and the deepest one where the potential binds them by over 34 kJ/mol, in one whole spin. That functional also gave the harmonic vibrations (by finite differences), the dipoles, the Mayer bond orders and the Hirshfeld charges, whose free atoms are spherical, spin-restricted Hartree–Fock ones.", "energies": "Single points on those structures in def2-TZVPD, with no counterpoise correction. ωB97M-V is the main method, and each molecule has the spin that is lowest in it. Open shells are unrestricted, and so is a singlet saddle, pair's complex or molecule with a partly filled d shell, where ωB97X-D3(BJ) finds that lower. Those states were tested for stability only in that functional, from which the others start. The d⁰ molecules of Cr, Ru and Os were tested too, unless a doubt says otherwise, but are taken as open shells only where all four functionals prefer that by 8 kJ/mol or more, since exact exchange favours it. Other singlet molecules are restricted and untested. r²SCAN has no exact exchange, and usually puts barriers too low. Spin–orbit coupling is left out, but for the levels of free O, OH and halogen atoms, which are from separate first-order PBE0 runs in our DFT code.", "CCSD(T)": "On restricted Hartree–Fock orbitals with a frozen core, in def2-TZVPP, plus MP2's change on going to def2-QZVPP. It isn't extrapolated to a complete basis. Transition metals' outer s and p shells, and the d shells of Ga to Br and In to I, are correlated in these valence bases with no counterpoise correction, which overbinds their saddles and complexes (by up to 26 kJ/mol, or 39%, in a few tests in MP2).", "thermal_terms": "Ideal gases at 1 bar, of rigid rotors with unscaled harmonic vibrations, each in one conformer. The entropy of modes under about 100 cm⁻¹ is damped by Grimme's formula. All the methods share these terms.", "rates": "Transition-state theory from the free reactants over each saddle, with Eckart's tunnelling. That is in series with their meeting, as hard spheres 5 Å across, and with the products' parting, by detailed balance with such a meeting (or for a single product, with its falling apart at kT/h). They're forward rates, in the limit of high pressure, with any complex in a steady state. An error of 10 kJ/mol changes one eightfold at 300 °C. The shared entropies' error can be tenfold too, and isn't in the spread."}, "known_errors": ["Against measurements on small molecules, ωB97M-V missed three of our five marks. Its reaction enthalpies are off by 7 kJ/mol on average (8%) in 27 cases with no transition metal, which passed, and by 20 (24%) in 14 with one, which missed. Its 16 rates of abstraction are off threefold on average, which passed. Its 12 other rates are off twentyfold, and their changes between like cases by 106%, which missed. The worst are its only two of transition metals: Ti(NMe2)4 with NH3 is ten million times too slow, for no known reason, and Fe(CO)4 with H2, which changes spin, 20,000 times too fast. Its 20 activation energies are off by 7 kJ/mol (42%), which missed. In that order CCSD(T), which lacks that Ti case, is off by 6%, 16%, elevenfold, eightfold and 21%. Four more cases have no calculated rate. Nearly all the rates are of silanes and germanes, and none is of Mo, W, Ru, Rh or Ir, nor of an exchange between centres, a silylation, an addition to an oxo or a transfer of O.", "In 47 random cases with a rate, most of them small, a separate search from other random starts gave one over ten times higher in 1 (2%), by 300,000 times, and over ten times lower in 2.", "DFT refines only the potential's lowest saddle for a stage, unless that fails. "], "molecules": {"TiCpCl3": {"spin": "singlet", "reacting_bonds": ["Ti–Cl 2.21 Å, order 1.14"], "dipole_D": 4.82, "symmetry_number": 1}, "Si2H6": {"spin": "singlet", "reacting_bonds": ["Si–Si 2.33 Å, order 0.95"], "charges_e": ["Si +0.20"], "dipole_D": 0.0, "symmetry_number": 6}, "Ti(SiH3)CpCl2": {"spin": "singlet", "reacting_bonds": ["Ti–Si 2.51 Å, order 0.91"], "dipole_D": 4.17, "symmetry_number": 1}, "SiH3Cl": {"spin": "singlet", "reacting_bonds": ["Si–Cl 2.05 Å, order 1.13"], "charges_e": ["Si +0.34"], "dipole_D": 1.34, "symmetry_number": 3}}, "reaction_enthalpy_at_298_K_kJ_mol": {"ωB97M-V": 34.1, "PW6B95-D3(BJ)": 46.7, "PBE0-D3(BJ)": 51.0, "r²SCAN-D4": 63.3, "CCSD(T)": 47.2, "range": "29.2 kJ/mol, 60% of their mean size", "signs": "agree"}, "of_which_zero_point_kJ_mol": 2.3, "reaction_entropy_at_298_K_J_mol_K": -14.4, "ωB97M-V_reaction_free_energy_at_1_bar_kJ_mol": {"100 °C": 39.8, "200 °C": 41.8, "300 °C": 43.9, "400 °C": 46.1}, "paths": [{"whole_spin": "singlet", "tries": 192, "path": "The lowest found. A lower one may exist.", "stages": [{"saddle_between": "the reactants' complex and the products' complex, by descents in DFT", "imaginary_mode_cm-1": "333i", "enthalpy_over_the_free_reactants_at_298_K_kJ_mol": {"ωB97M-V": 190.2, "PW6B95-D3(BJ)": 168.8, "PBE0-D3(BJ)": 181.0, "r²SCAN-D4": 193.3, "range": "24.5 kJ/mol, 13% of their mean size", "signs": "agree"}, "of_which_zero_point_kJ_mol": 7.5, "entropy_at_298_K_J_mol_K": -199.4, "parting": ["Ti–Cl 2.45 Å, order 0.69", "Si–Si 2.62 Å, order 0.48"], "forming": ["Ti–Si 2.70 Å, order 0.56", "Si–Cl 2.38 Å, order 0.53"], "other_bonds_between_the_two": ["Ti–Si 2.93 Å, order 0.25"], "charge_on_the_first_reactants_atoms_e": 0.04, "structure_Å": "Ti 0.00 0.00 0.00; C -2.10 1.02 -0.03; H -2.48 1.33 -1.00; C -1.26 1.79 0.81; H -0.90 2.80 0.60; C -0.93 1.01 1.94; H -0.27 1.30 2.76; C -1.52 -0.26 1.78; H -1.41 -1.11 2.45; C -2.24 -0.26 0.55; H -2.78 -1.11 0.13; Cl 0.27 -2.36 0.60; Cl 1.94 0.37 1.03; Cl 0.48 1.43 -1.71; Si -0.29 -1.35 -2.32; H -0.71 -2.78 -2.38; H 0.37 -0.95 -3.59; H -1.57 -0.61 -2.17; Si 1.93 -1.93 -1.06; H 2.91 -2.30 -0.01; H 2.59 -0.83 -1.82; H 1.69 -3.10 -1.93"}]}], "rates": {"°C": [100, 200, 300, 400], "log10_rate_constant_cm3_per_molecule_and_s": {"ωB97M-V": [-43.4, -37.6, -33.8, -31.1], "PW6B95-D3(BJ)": [-40.4, -35.3, -31.9, -29.4], "PBE0-D3(BJ)": [-42.1, -36.6, -33.0, -30.4], "r²SCAN-D4": [-43.9, -38.0, -34.1, -31.3], "range": [3.5, 2.7, 2.2, 1.9]}, "ωB97M-V_log10_chance_per_collision": [-33.9, -28.2, -24.4, -21.7], "ωB97M-V_limited_at_300_°C_by": "a saddle", "ωB97M-V_tunnelling_factor_at_the_highest_saddle": [1.1, 1.0, 1.0, 1.0]}, "run_times": ["search over shapes, conformers and spins, with the learned potential OrbMol-v2, 4 runs (5 to 17 atoms): 12 to 84 s each on 4 vCPUs (AMD EPYC, Intel Xeon).", "ωB97X-D3(BJ) relaxations and vibrations, and single points in four functionals, in PySCF, 2 runs (14 to 17 atoms): 940 to 1,382 s each on 8 vCPUs (AMD EPYC).", "ωB97X-D3(BJ) relaxations and vibrations, and single points in four functionals, in PySCF, 2 runs (5 to 8 atoms): 37 to 60 s each on 4 vCPUs (AMD EPYC).", "search for a reaction's path, with the learned potential OrbMol-v2, 2 runs (22 atoms): 1,211 to 1,534 s each on 16 vCPUs (AMD EPYC).", "ωB97X-D3(BJ) saddle search and vibrations, and single points in four functionals, in PySCF (22 atoms): 4,801 s on 16 vCPUs (AMD EPYC).", "CCSD(T) in a triple-zeta basis, and MP2 in that and a quadruple-zeta one, in PySCF, 2 runs (14 to 17 atoms): 2,905 to 5,868 s each on 32 vCPUs (AMD EPYC, Intel Xeon).", "CCSD(T) in a triple-zeta basis, and MP2 in that and a quadruple-zeta one, in PySCF, 2 runs (5 to 8 atoms): 24 to 59 s each on 4 vCPUs (AMD EPYC)."]}